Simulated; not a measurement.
{"formula": "In2HfSe3", "space_group": "P2_1/m", "property": "infrared spectrum", "method": {"name": "r²SCAN+rVV10, from the harmonic vibrations at Γ and the Born charges, with the response to a field in r²SCAN", "program": "dft", "known_error": "In our tests of r²SCAN on 200 measured infrared and Raman lines of 41 crystals, half of the frequencies were within 1.6% and nine in ten within 7%, soft ones worst, but no intensity was compared with a measurement."}, "notes": ["By symmetry, the optical modes are 12Ag + 6Bg, seen in Raman spectra alone; and 5Au + 10Bu, seen in infrared spectra alone.", "Only a few kinds of bond are examined in naming a mode's motion, so it may also stretch others.", "The lines are at their harmonic, transverse frequencies. Stability away from Γ wasn't calculated. Intensities are areas, averaged over directions and for a mole of the formula as it's written. A relative one has the largest as 100, and is null where symmetry forbids the line. Brackets give the direction of the field that is absorbed. Only the main shares of the kinetic energy are given.", "The values leave out spin–orbit coupling."], "caution": "Some of these results are doubtful; see the notes after them.", "structure": {"cell": {"a": 9.223, "b": 3.823, "c": 9.285, "beta": 100.01}, "sites": [["In", "2e", 0.0029, 0.25, 0.1811], ["In", "2e", 0.7529, 0.25, 0.5551], ["Hf", "2e", 0.4044, 0.25, 0.8272], ["Se", "2e", 0.1468, 0.25, 0.6587], ["Se", "2e", 0.4979, 0.25, 0.3292], ["Se", "2e", 0.679, 0.25, -0.0015]], "relaxed_in": "r²SCAN+rVV10", "starting_structure": "a guess, made by putting other elements into another crystal's structure, and relaxing or resizing it with learned potentials"}, "values": {"infrared_active_lines": 15, "strongest_line_cm-1": null}, "ground_state": {"method": "r²SCAN+rVV10", "program": "dft", "energy_above_hull_meV_per_atom": 47, "magnetic_order": "none"}, "notes_on_the_results": {"notes": ["In r²SCAN+rVV10 the gap is only 0.09 eV, under our limit of 0.1 eV, below which the response to a field may not be converged. So the spectrum's numbers are only as calculated, and none but the number of lines counts as a value.", "The Born charges, as means over directions and each element's atoms, are 2.29 for In, 5.14 for Hf and −3.24 for Se. A line's dipole needn't follow from the mean Born charges, since their principal values run from 1.67 to 3.08 for In, from 2.76 to 6.97 for Hf and from −4.45 to −1.91 for Se.", "The remaining notes are on the crystal's structure and ground state.", "The crystal's relaxation moved far from the starting structure.", "In r²SCAN+rVV10, a gap as narrow as this crystal's is often half the real one, or less."]}, "run_times": {"this_property": ["r²SCAN+rVV10 finite-difference Γ-point phonons with their ground state (12 atoms, 120 k-points): 15 min on 16 vCPUs (Intel Xeon).", "r²SCAN DFPT permittivity and Born charges with their ground state (12 atoms, 120 k-points, further k-points of its own for the field's response): 8.7 min on 16 vCPUs (Intel Xeon).", "Together these used 6.2 vCPU-hours."]}}